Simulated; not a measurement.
{"solid": "Nb2C", "about": "A crystal that was tested as a rival to conductors in their atomic layer deposition. It may be unstable, or no solid at these temperatures. It was relaxed from 2 structures of databases, of which the lowest goes on, with no shaking. No other forms were searched, so this needn't be the lowest or the usual one.", "method": "Plane-wave PAW DFT, with no Hubbard U or spin–orbit coupling. rev-vdW-DF2 made the structures, and the other functionals are single points on those. Each energy had a search for lower electronic states, and is extrapolated to no smearing. optB88-vdW is close kin to rev-vdW-DF2, so their agreement shows little, and RPBE has no dispersion, which leaves layered and molecular crystals strained or unbound. Every functional's thermal terms come from rev-vdW-DF2's harmonic phonons (by phonopy), at a fixed volume, with no electronic, magnetic or configurational entropy. Melting, sublimation and other changes of phase are ignored.", "lab_check": "This sort of solid hasn't been checked against measurements here.", "formation_in_eV_an_atom": {"from": "solid Nb and graphite", "static_energy": {"rev-vdW-DF2": -0.545, "r²SCAN+rVV10": -0.604, "optB88-vdW": -0.527, "RPBE": -0.513}, "agreement_on_that": "The methods agree on the sign, and range over 0.09 eV an atom, or 17% of their mean.", "enthalpy_at_298_K": {"rev-vdW-DF2": -0.561, "r²SCAN+rVV10": -0.621, "optB88-vdW": -0.543, "RPBE": -0.53}, "free_energy_at_200_°C": {"rev-vdW-DF2": -0.533, "r²SCAN+rVV10": -0.593, "optB88-vdW": -0.516, "RPBE": -0.502}, "free_energy_at_300_°C": {"rev-vdW-DF2": -0.528, "r²SCAN+rVV10": -0.588, "optB88-vdW": -0.51, "RPBE": -0.497}, "free_energy_at_400_°C": {"rev-vdW-DF2": -0.523, "r²SCAN+rVV10": -0.583, "optB88-vdW": -0.505, "RPBE": -0.492}}, "in_rev-vdW-DF2": {"space_group": "Pnma (62)", "volume_in_Å³_an_atom": 13.99, "shortest_distances_in_Å": {"C–C": 3.09, "C–Nb": 2.18, "Nb–Nb": 2.982}, "structure": {"cell": {"a_Å": 10.938, "b_Å": 3.09, "c_Å": 4.968, "alpha": 90.0, "beta": 90.0, "gamma": 90.0}, "fractional_positions": "Nb 0.2963 0.7500 0.7352; Nb 0.7037 0.2500 0.2648; Nb 0.5453 0.2500 0.7533; Nb 0.7963 0.7500 0.7648; Nb 0.0453 0.2500 0.7467; Nb 0.4547 0.7500 0.2467; Nb 0.9547 0.7500 0.2533; Nb 0.2037 0.2500 0.2352; C 0.3754 0.2500 0.9911; C 0.6246 0.7500 0.0089; C 0.8754 0.2500 0.5089; C 0.1246 0.7500 0.4911"}, "other_forms": [{"space_group": "P-3m1 (164)", "higher_by_eV_an_atom": 0.016}], "phonons": {"atoms_in_the_supercell": 72, "highest_in_cm⁻¹_with_no_LO–TO_splitting": 661, "zero_point_energy_in_eV_an_atom": 0.063, "entropy_at_298_K_in_J/K_a_mole_of_formula_units": 61.3}}, "run_times": ["rev-vdW-DF2 relaxation of a crystal, 2 runs (3 to 12 atoms): 7 to 14 s each on 16 vCPUs (AMD EPYC).", "rev-vdW-DF2 single point, with a search for lower electronic states, 2 runs (3 to 12 atoms): 8 to 28 s each on 16 vCPUs (AMD EPYC).", "r²SCAN+rVV10 single point, with a search for lower electronic states (12 atoms): 43 s on 16 vCPUs (AMD EPYC).", "optB88-vdW single point, with a search for lower electronic states (12 atoms): 43 s on 16 vCPUs (AMD EPYC).", "RPBE single point, with a search for lower electronic states (12 atoms): 36 s on 16 vCPUs (AMD EPYC).", "rev-vdW-DF2 forces for phonopy's finite displacements, in the DFT code (72 atoms): 241 s on 16 vCPUs (AMD EPYC)."]}